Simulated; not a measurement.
{"title": "Ordered monolayers of R–PO(OH)₂ (R = phenyl) on bare AlN(10-10)", "method": "Plane-wave PAW DFT in VASP 6.6.1, at 0 K with no vibrations. rev-vdW-DF2 relaxed the structures, and r²SCAN+rVV10, optB88-vdW and BEEF-vdW are single points on those. The three vdW-DFs use VASP's recommended PAW datasets at 500 eV, and r²SCAN+rVV10 harder ones at 600 eV. The single points have real-space projectors, a dipole correction and on a metal a finer mesh of k-points than the relaxations. Smearing is Gaussian, of 0.15 eV on a metal and otherwise 0.03, and energies are extrapolated to none. At each density, rigid molecules with extended chains were packed from random starts, the learned potential PET-MAD-S with D3 relaxed and varied the best of those, and DFT relaxed the lowest few. The free molecule is the lowest of up to four conformers, with its chain extended. A second search on the potential began from the lowest arrangements of the heads and their protons that it had found with ethyl tails.", "known_errors": "This kind of calculation missed our marks against measured monolayers, each of which was compared at its measured density, or else at the one with the lowest energy per molecule. For 33 layers the change of work function was off by 0.5 to 0.6 eV (69 to 87%, by the functional), mostly too negative, which is about as poor as guessing one value. Only 8 of those were measured from a clean face, and there rev-vdW-DF2 was off by 0.4 eV (56%). The tilts of 22 were off by 23° (109%), mostly too large. The thicknesses of 13 were off by 18%, and the densities of 18 by 19%, both mostly too small. The energies are unchecked. A second, harder search of 55 random layers found a packing over 0.1 eV lower for 3 of them, by up to 0.3 eV (16%). It moved their changes of work function, which depend strongly on the packing, by about 0.14 eV (12%) on average, and by up to 1.6 eV. Finer k-points moved 16 layers' energies by at most 0.02 eV (0.3% on average). The layer is a perfect crystal with at most three molecules in its cell, on a flat face. So small a cell can space the heads unevenly, which overstates a layer's crowding. A real layer has disordered chains, domains and pinholes, and may rebuild the face, as thiolates do on Cu, Ag and Au by binding adatoms. The search started from the stated form of the head, with acidic protons free to move, so another form may be lower. No barrier to forming the layer, or to its falling apart, was calculated. The energies leave out the entropy that a gas loses on binding, and any solvent, so they don't by themselves say which density forms. ", "face": {"name": "bare AlN(10-10)", "made": "The slab was cut from the bulk crystal, with 4 bilayers and a bare, relaxed back. The lowest 2 are held. It keeps the lattice constants of r²SCAN+rVV10, and was relaxed again in each layer's own cell."}, "molecule": {"formula": "C₆H₇O₃P", "smiles": "OP(=O)(O)c1ccccc1", "R": "phenyl"}, "equation": "R–PO(OH)₂ → RPO₃H* + H*", "notation": "* marks what is on the face, and a negative energy is downhill from the clean face and the gas. The H* is on one of the face's anions. A tilt is from the face's normal, and the thickness runs from the clean face's highest atom to each molecule's highest, both other than H, and is averaged over the cell's molecules. The change of work function is that of the vacuum level over the face, against that under the slab. It leaves out band bending.", "layers": [{"molecules_per_nm²": 4.32, "area_per_molecule_Å²": 23.2, "molecules_in_the_cell": 2, "k_points": "2×4", "energy_of_the_equation_per_molecule_eV": {"rev-vdW-DF2": -5.86, "r²SCAN+rVV10": -6.26, "optB88-vdW": -6.23, "BEEF-vdW": -5.53}, "energy_per_area_in_rev-vdW-DF2_eV_per_nm²": -25.3, "change_of_work_function_eV": {"rev-vdW-DF2": -0.32, "r²SCAN+rVV10": -0.23, "optB88-vdW": -0.31, "BEEF-vdW": -0.14}, "tilt_of_each_tail_degrees": [15, 25], "thickness_Å": 7.0, "each_molecule's_bonds_to_the_face_Å": ["O–Al 1.78, O–Al 1.80, O–Al 1.80", "O–Al 1.75, O–Al 1.76"], "packings_relaxed_with_the_potential": 480, "DFT's_other_packings_above_it_eV_per_molecule": [0.02, 0.29], "doubts": ["Some of these results are doubtful; see the notes after them."], "notes_on_the_results": {"doubts": ["Protons moved as it relaxed. In each cell the molecules have given 4 to the face, where by the equation they give 2. The values are of the relaxed structure.", "The molecules have pulled 1 Al a cell out of the face, so they may go on to etch it."]}}, {"molecules_per_nm²": 3.24, "area_per_molecule_Å²": 30.9, "molecules_in_the_cell": 1, "k_points": "3×3", "energy_of_the_equation_per_molecule_eV": {"rev-vdW-DF2": -6.78, "r²SCAN+rVV10": -7.22, "optB88-vdW": -7.08, "BEEF-vdW": -6.49}, "energy_per_area_in_rev-vdW-DF2_eV_per_nm²": -22.0, "change_of_work_function_eV": {"rev-vdW-DF2": 0.67, "r²SCAN+rVV10": 0.79, "optB88-vdW": 0.69, "BEEF-vdW": 0.88}, "tilt_of_each_tail_degrees": [27], "thickness_Å": 6.5, "each_molecule's_bonds_to_the_face_Å": ["O–Al 1.76, O–Al 1.76"], "packings_relaxed_with_the_potential": 204, "DFT's_other_packings_above_it_eV_per_molecule": [0.03, 0.05], "notes_on_the_results": {"doubts": ["Protons moved as it relaxed. In each cell the molecules have given 2 to the face, where by the equation they give 1. The values are of the relaxed structure."]}}, {"molecules_per_nm²": 2.59, "area_per_molecule_Å²": 38.6, "molecules_in_the_cell": 2, "k_points": "2×3", "energy_of_the_equation_per_molecule_eV": {"rev-vdW-DF2": -6.64, "r²SCAN+rVV10": -7.06, "optB88-vdW": -6.91, "BEEF-vdW": -6.34}, "energy_per_area_in_rev-vdW-DF2_eV_per_nm²": -17.2, "change_of_work_function_eV": {"rev-vdW-DF2": 0.57, "r²SCAN+rVV10": 0.67, "optB88-vdW": 0.58, "BEEF-vdW": 0.74}, "tilt_of_each_tail_degrees": [24, 27], "thickness_Å": 6.6, "each_molecule's_bonds_to_the_face_Å": ["O–Al 1.76, O–Al 1.78", "O–Al 1.76, O–Al 1.76"], "packings_relaxed_with_the_potential": 480, "DFT's_other_packings_above_it_eV_per_molecule": [0.02, 0.03, 0.05], "notes_on_the_results": {"doubts": ["Protons moved as it relaxed. In each cell the molecules have given 4 to the face, where by the equation they give 2. The values are of the relaxed structure."]}}], "between_the_densities": {"molecules_per_nm²_with_the_lowest_energy_per_molecule": {"rev-vdW-DF2": 3.24, "r²SCAN+rVV10": 3.24, "optB88-vdW": 3.24, "BEEF-vdW": 3.24}, "one_density_is_within_0.05_eV_of_the_lowest_in_every_method": true, "energy_of_each_added_molecule_eV": {"from 2.59 to 3.24 per nm²": {"rev-vdW-DF2": -7.4, "r²SCAN+rVV10": -7.8, "optB88-vdW": -7.8, "BEEF-vdW": -7.1}, "from 3.24 to 4.32 per nm²": {"rev-vdW-DF2": -3.1, "r²SCAN+rVV10": -3.4, "optB88-vdW": -3.7, "BEEF-vdW": -2.6}}, "note": "An added molecule's energy is a small difference between two layers, which magnifies their errors several times."}, "structure_of_one_layer": {"molecules_per_nm²": 4.32, "cell_Å": [[8.213, 4.386, 0.0], [-2.343, 4.386, 0.0], [0.0, 0.0, 36.0]], "atoms_Å": ["Al 4.04 2.31 1.20 held", "N 3.22 3.86 1.00 held", "Al 4.31 5.10 1.76 held", "N 3.42 6.78 1.84 held", "Al 5.47 2.94 3.68 held", "N 4.58 4.61 3.64 held", "Al 5.67 5.85 4.51 held", "N 4.78 7.53 4.53 held", "Al 6.84 3.66 6.35", "N 5.96 5.34 6.33", "Al -1.18 2.20 7.26", "N -2.07 3.88 7.25", "Al -2.35 4.40 9.04", "N -0.90 1.67 9.11", "Al 0.17 2.94 9.99", "N -0.70 4.60 9.91", "Al 6.78 3.77 1.20 held", "N 5.96 5.32 1.00 held", "Al -1.16 2.18 1.76 held", "N -2.06 3.85 1.84 held", "Al -0.01 0.02 3.68 held", "N -0.90 1.68 3.64 held", "Al 0.20 2.93 4.51 held", "N -0.70 4.60 4.53 held", "Al 1.37 0.75 6.35", "N 0.46 2.41 6.34", "Al 1.55 3.67 7.21", "N 0.66 5.35 7.25", "Al 0.46 5.88 9.09", "N 1.76 3.09 9.00", "Al 2.04 6.05 11.76", "N 2.03 6.08 9.95", "Al 1.31 0.85 1.20 held", "N 0.48 2.39 1.00 held", "Al 1.58 3.64 1.76 held", "N 0.68 5.31 1.84 held", "Al 2.73 1.48 3.68 held", "N 1.84 3.15 3.64 held", "Al 2.93 4.39 4.51 held", "N 2.04 6.07 4.53 held", "Al 4.10 2.20 6.35", "N 3.20 3.88 6.33", "Al 4.30 5.13 7.20", "N 3.41 6.80 7.24", "Al 3.10 7.26 9.08", "N 4.67 4.61 8.96", "Al 5.66 5.82 9.99", "N 4.81 7.49 9.87", "O 0.54 2.74 11.71", "P 1.74 3.03 12.65", "O 2.76 1.89 12.48", "O 2.40 4.39 12.35", "C 1.19 3.03 14.35", "C 0.72 1.83 14.93", "C 0.36 1.83 16.28", "C 0.45 2.99 17.04", "C 0.91 4.17 16.47", "C 1.29 4.19 15.12", "H 3.78 4.63 9.49", "H 0.62 0.93 14.32", "H -0.02 0.91 16.73", "H 0.15 2.97 18.09", "H 0.98 5.09 17.06", "H 1.66 5.11 14.67", "O 5.49 5.27 11.65", "P 6.07 4.27 12.72", "O 5.40 2.87 12.52", "O 7.57 4.20 12.61", "C 5.47 4.84 14.31", "C 5.62 6.18 14.67", "C 5.21 6.61 15.94", "C 4.65 5.71 16.85", "C 4.49 4.37 16.49", "C 4.90 3.93 15.22", "H 4.81 7.78 10.87", "H 6.02 6.90 13.96", "H 5.31 7.66 16.21", "H 4.32 6.06 17.83", "H 4.04 3.66 17.19", "H 4.78 2.89 14.94", "H -0.89 4.88 10.89", "H 2.22 3.87 9.50"]}, "run_times": ["rev-vdW-DF2 relaxation of a molecule in VASP, with the learned potential PET-MAD-S choosing the steps, 2 runs (17 atoms): 363 to 450 s each on 32 vCPUs (AMD EPYC, Intel Xeon).", "single points of a molecule in VASP, in rev-vdW-DF2, optB88-vdW, BEEF-vdW (17 atoms): 207 s on 32 vCPUs (Intel Xeon).", "single points of a molecule in VASP, in r²SCAN+rVV10 (17 atoms): 248 s on 32 vCPUs (AMD EPYC).", "search over packings with the learned potential PET-MAD-S and D3, 21 runs (74 to 114 atoms): 305 to 1,581 s each on 32 vCPUs (AMD EPYC, Intel Xeon).", "rev-vdW-DF2 relaxation in VASP, with the learned potential PET-MAD-S choosing the steps, 10 runs (80 to 114 atoms): 291 to 1,134 s each on 32 vCPUs (AMD EPYC, Intel Xeon).", "rev-vdW-DF2 relaxation in VASP, with the learned potential PET-MAD-S choosing the steps, 9 runs (32 to 49 atoms): 196 to 1,308 s each on 16 vCPUs (AMD EPYC, Intel Xeon).", "single points in VASP, in rev-vdW-DF2, optB88-vdW, BEEF-vdW, 3 runs (80 to 114 atoms): 444 to 612 s each on 32 vCPUs (AMD EPYC, Intel Xeon).", "single points in VASP, in r²SCAN+rVV10, 6 runs (32 to 114 atoms): 230 to 1,396 s each on 32 vCPUs (AMD EPYC, Intel Xeon).", "single points in VASP, in rev-vdW-DF2, with spin, 2 runs (82 to 114 atoms): 321 to 349 s each on 32 vCPUs (AMD EPYC, Intel Xeon).", "single points in VASP, in rev-vdW-DF2, optB88-vdW, BEEF-vdW, 3 runs (32 to 49 atoms): 305 to 920 s each on 16 vCPUs (AMD EPYC, Intel Xeon).", "search over packings with the learned potential PET-MAD-S and D3, 10 runs (45 to 49 atoms): 244 to 329 s each on 16 vCPUs (AMD EPYC, Intel Xeon).", "single points in VASP, in rev-vdW-DF2, with spin (49 atoms): 208 s on 16 vCPUs (AMD EPYC)."]}